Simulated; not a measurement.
{"material": "P-3m1 Ti₂O(10-10) on P4₂/mnm NiF₂(100)", "family": "metals on semiconductors and insulators", "design": {"substrate": "NiF2", "film": "Ti2O", "fit": 1}, "method": "One abrupt interface between two stoichiometric slabs in vacuum, at 0 K, with the film strained to the substrate. Indices are on the axes of each space group's standard setting. Each crystal was relaxed beforehand in r²SCAN+rVV10 in VASP. The learned potential PET-MAD ranked its faces and endings, and with D3 chose the arrangement, and but for magnetic metals and some other magnets set the film's thinning and inner displacements and each slab's far face, which DFT holds as they are. r²SCAN+rVV10 in our DFT code (PAW, 480 eV, dipole correction) relaxed up to 6 Å on each side of the interface, and the same atoms of each slab alone, for up to three pairs of endings. The values are those of the pair with the highest work of separation less the cost of its two cuts, which is the potential's less what the bare slabs gain in DFT. Band edges are those of the unstrained bulk crystals in HSE06, plus any spin–orbit shift from r²SCAN in VASP, lined up by the atoms' potentials in each slab's middle, and followed to the interface along any field there.", "check_against_measurements": {"summary": "The barriers were compared with published measurements on 249 pairs, whatever face was measured and with a pair's two barriers related by its measured gap, and were 0.45 eV off for electrons and 0.53 for holes (root mean square), with the largest misses on wide gaps. Their differences between two substrates under one metal beat predicting none, though for electrons only narrowly without the gaps of over 5 eV, but those between two metals on one substrate didn't: they were 0.44 eV off against 0.38, though 70% of those measured at 0.2 eV or more had the right sign. The works were compared with those of 62 pairs, mostly from liquid drops on ceramics or glass and then raised by 28% (the median by which the solid metals' calculated surface energies exceed their liquids' measured surface tensions), and were 0.76 J/m² too high on average, most of all on nitrides, SiC and diamond, and their differences were worse than predicting none (1.04 against 0.54 J/m²). The dipole is unchecked. Where two metals' barriers were calculated to differ by 0.65 eV or more, the measured difference was typically a third of that, so a ranking of metals is the calculation's, and may not hold in real contacts. The 25 electron barriers that were calculated at 0.6 eV or less, with 1.5 eV or more for holes, were 0.5 eV too low on average. About a fifth of the library was added after this comparison: most of its magnets, ordered alloys and semimetals, every crystal of over 24 atoms, and those with Pr, Nd or a noble gas. Eleven electron barriers with those metals, seven of them Cr's, were then 0.77 eV off, or 0.43 without Cr on BN, which was 2.2 eV too low. Three more were stopped unfinished.", "properties": {"electron barrier": {"bar": "missed, with an error in a change of substrate of 0.63 eV, against a bar of 0.40 and 1.31 for predicting no change", "least_change_taken_as_resolved": "0.65 eV"}, "hole barrier": {"bar": "missed, with an error in a change of substrate of 0.80 eV, against a bar of 0.40 and 1.71 for predicting no change", "least_change_taken_as_resolved": "0.8 eV"}}, "failed": {"a barrier's change between two metals on one substrate": "an error of 0.44 eV, against a bar of 0.40 and 0.38 for predicting no change", "work of separation": "an error in a change of 1.04 J/m², against a bar of 0.45 and 0.54 for predicting no change"}}, "known_limit": "Against measurements of liquid metals on crystals with a gap, this method's works of separation did worse than predicting no change. They are those of ideal, clean faces, and can be many times the measured ones, above all on diamond, SiC and nitrides.", "warnings": ["HSE06 can miss a magnet's gap by over 1 eV. It makes those of iron(III)'s and chromium(III)'s oxides too wide, and those of manganese(II)'s compounds too narrow.", "Nothing tests whether the two crystals would react, or whether this interface could be grown. Other faces, endings or oxygen contents can give very different values."], "substrate": {"formula": "NiF2", "space_group": "P4_2/mnm", "lattice_lengths_A": [4.618, 4.618, 3.058], "face": "(100)", "cells_in_the_ending": 1, "outer_planes_before_relaxing": "F, Ni at 0.9 Å, F at 1.8 Å, F at 2.3 Å", "hse06_gap_eV": 5.99, "r2scan_rvv10_gap_without_spin_orbit_coupling_eV": 3.04, "spin_orbit_coupling_included": false, "bare_ionisation_energy_eV": 9.45, "bare_electron_affinity_eV": 3.46}, "film": {"formula": "Ti2O", "space_group": "P-3m1", "lattice_lengths_A": [2.948, 2.948, 4.814], "face": "(10-10)", "cells_in_the_ending": 1, "outer_planes_before_relaxing": "Ti, Ti at 0.9 Å, O at 1.7 Å, Ti at 2.6 Å", "note": "The lattice lengths are the unstrained crystal's, and the bare levels the strained film's.", "bare_work_function_eV": 3.74}, "fit": "1 cell of Ti₂O(10-10) on 1 of NiF₂(100), with [1-210] along [001], in 14.1 Å² and 39 atoms; the film is strained by +3.7% and −4.1% in the plane and +0.8% along its normal", "values": {"electron_barrier_eV": 2.66, "hole_barrier_eV": 3.33, "work_of_separation_J_per_m2": 2.39, "shortest_distance_across_A": 1.9, "interface_dipole_eV": -2.38}, "standard_errors": {}, "definitions": {"electron_barrier_eV": "The substrate's conduction edge less the Fermi level.", "hole_barrier_eV": "The Fermi level less the substrate's valence edge.", "work_of_separation_J_per_m2": "The energy to part the interface into two relaxed slabs, with the film still strained.", "shortest_distance_across_A": "The shortest distance between an atom of the substrate and one of the film.", "interface_dipole_eV": "How far joining raises the film's levels against the substrate's, from where a common vacuum level puts them."}, "search": ["the learned potential PET-MAD, with D3's dispersion, relaxed 32 placings of 2 pairs of endings, and has a work of separation of 1.80 J/m² for this one", "NiF₂ ends, before relaxing and in one cell of its face, in F, Ni at 0.9 Å, F at 1.8 Å, F at 2.3 Å", "Ti₂O ends, before relaxing and in one cell of its face, in Ti, Ti at 0.9 Å, O at 1.7 Å, Ti at 2.6 Å", "the potential has no spin, and was given Mg in place of Ni"], "other_endings": ["in the same DFT with Ti₂O ending in O, Ti at 0.9 Å, Ti at 1.7 Å, O at 2.6 Å, which ranks 0.26 J/m² behind: electron barrier 1.65 eV, hole barrier 4.34 eV, dipole −0.63 eV and work of separation 2.13 J/m² (its joined cell's furthest atom, of F, moved 0.31 Å)"], "bonding": "shortest distance across 1.90 Å (Ti–F, the film's atom first); contacts within 1.17 times their covalent radii and 0.7 Å of both atoms' shortest: Ti–F 7.1 per nm² at 1.90 Å", "magnetism": ["bulk NiF₂ is antiferromagnetic, with 1.7 µB on Ni, which came lowest from 7 collinear starts in VASP's r²SCAN before it was relaxed, by 14 meV for each magnetic atom; longer and non-collinear orders weren't tried, and the real crystal's may differ", "in our DFT code's spheres, which differ from VASP's, its magnetic atoms nearest the interface have 1.5 µB on Ni, against 1.7 µB on Ni at the bare face; inside the slab they have 1.7 µB on Ni", "NiF₂'s cells are counted as magnetic ones, and its slab's moments needn't cancel", "with spins started as in the bulk, the joined cell has −0.6 µB, and its parts 0.0"], "moments_of_the_structures_atoms_bohr_magnetons": [-0.09, -1.67, -0.02, 0.02, 1.69, 0.04, -0.04, -1.7, -0.04, 0.04, 1.7, 0.04, -0.04, -1.7, -0.03, 0.03, 1.7, 0.03, -0.03, -1.7, -0.05, 0.03, 1.49, 0.04, 0.0, -0.01, -0.11, -0.0, 0.06, -0.01, 0.0, 0.01, -0.01, 0.0, -0.01, -0.02, 0.0, -0.01, 0.0], "structure": {"cell_A": [[3.058, 0.0, 0.0], [0.0, 4.618, 0.0], [0.0, 0.0, 44.8]], "symbols": "F Ni F F Ni F F Ni F F Ni F F Ni F F Ni F F Ni F F Ni F O Ti Ti O Ti Ti O Ti Ti O Ti Ti O Ti Ti", "substrate_atoms": 24, "positions_from_the_learned_potential_A": [[3.06, 1.66, 6.71], [1.53, 2.25, 7.69], [3.06, 3.32, 8.54], [1.53, 0.94, 9.13], [3.06, 0.0, 10.01], [1.53, 3.7, 10.89], [0.0, 1.39, 11.4], [1.53, 2.31, 12.29], [0.0, 3.22, 13.21], [1.53, 0.91, 13.69], [0.0, 4.62, 14.6], [1.53, 3.71, 15.51], [0.0, 1.4, 16.0], [1.53, 2.31, 16.91], [0.0, 3.22, 17.82], [1.53, 0.91, 18.31], [0.0, 0.0, 19.22], [1.53, 3.69, 20.11], [0.0, 1.34, 20.69], [1.53, 2.32, 21.5], [0.0, 3.3, 22.34], [1.53, 1.03, 23.07], [3.06, 4.62, 23.8], [1.53, 3.46, 24.44], [1.53, 1.96, 38.09], [0.01, 1.03, 37.41], [1.54, 3.35, 36.65], [0.01, 2.14, 35.74], [1.53, 0.91, 34.85], [0.01, 3.35, 34.04], [1.53, 2.15, 33.18], [0.01, 0.93, 32.31], [1.53, 3.39, 31.49], [0.0, 2.17, 30.63], [1.54, 0.97, 29.77], [0.0, 3.4, 28.93], [1.53, 2.2, 28.05], [0.0, 0.99, 27.27], [1.53, 3.46, 26.42]], "relaxed_positions_A": [[3.06, 1.66, 6.71], [1.53, 2.25, 7.69], [3.06, 3.32, 8.54], [1.53, 0.94, 9.13], [3.06, 0.0, 10.01], [1.53, 3.7, 10.89], [0.0, 1.39, 11.4], [1.53, 2.31, 12.29], [0.0, 3.22, 13.21], [1.53, 0.91, 13.69], [0.0, 4.62, 14.6], [1.53, 3.71, 15.51], [0.0, 1.4, 16.0], [1.53, 2.31, 16.91], [0.0, 3.22, 17.82], [1.53, 0.91, 18.31], [0.0, 0.0, 19.22], [1.53, 3.66, 20.07], [0.0, 1.34, 20.71], [1.53, 2.33, 21.55], [0.0, 3.35, 22.31], [1.53, 1.07, 23.15], [3.06, 4.67, 23.92], [1.53, 3.42, 24.45], [1.53, 1.97, 38.09], [0.0, 1.04, 37.41], [1.54, 3.37, 36.64], [0.01, 2.15, 35.73], [1.53, 0.92, 34.84], [0.0, 3.37, 34.03], [1.53, 2.16, 33.17], [0.01, 0.95, 32.31], [1.53, 3.4, 31.46], [0.0, 2.19, 30.61], [1.53, 0.97, 29.78], [0.0, 3.4, 28.89], [1.53, 2.18, 28.05], [0.0, 0.99, 27.24], [1.53, 3.36, 26.34]], "largest_force_eV_per_A": 0.063}, "run_times": ["structure search with the learned potential PET-MAD and D3 (39 atoms): 106 s on 16 vCPUs (AMD EPYC).", "r²SCAN+rVV10 potentials and edges of a bulk crystal in our DFT code (6 atoms): 6 s on 16 vCPUs (AMD EPYC).", "HSE06 band edges of a bulk crystal in our DFT code (6 atoms): 16 s on 16 vCPUs (Intel Xeon).", "r²SCAN+rVV10 relaxation of a slab in our DFT code, 5 runs (15 to 39 atoms): 22 to 480 s each on 16 vCPUs (AMD EPYC, Intel Xeon).", "r²SCAN+rVV10 single point of a slab in our DFT code, 5 runs (15 to 39 atoms): 11 to 239 s each on 16 vCPUs (AMD EPYC, Intel Xeon)."]}